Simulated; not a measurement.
{"formula": "Sr2SeAt2", "space_group": "P-3m1", "property": "orbital make-up of the electronic states", "method": {"name": "r²SCAN+rVV10, with Löwdin's projections of the states", "program": "our DFT code", "known_error": "In our tests on 61 crystals, our DFT code and VASP agreed within 0.05 eV on a centre and 1 point on a share nine times in ten, but another choice of orbitals often changes a share by 10 to 60% of itself, and typically moves a centre by 0.1 eV, or by 0.3 for an early metal's d and 0.7 for a metal's p."}, "notes": ["Our DFT code projects the states on free atoms' orbitals, made orthogonal by Löwdin's method, and our own script averages over energy, so counts and shares are approximate.", "A shell's centre is the mean energy of the middle 80% of its filled states, over all its element's atoms, and its marks are the means around their 10% and 90% points. Its count includes its share of the bonds, so a formally empty shell has one too.", "Energies are from the valence-band top, and states are counted down to −17 eV. A shell may have gaps between its marks, so its centre is a mean and needn't be a level. Weight in a distant band can pull a mark far out, and the centre too.", "The shares of the highest filled and the lowest empty state are means over any states that are degenerate with them. Those within 0.3 eV can differ, since a flatter band nearby can outweigh that state.", "The rest of the states lies in shells that aren't named, such as most elements' outer s, or in no orbital, as between the atoms. Most metals' empty p shells aren't projected on, so their neighbours' counts and shares take in part of that weight.", "The empty d shell of Sr is projected on for the shares, and not for the counts.", "The d shell of Sr is wide enough to take in part of the neighbours' states, so its weight in the filled states can be too high.", "These states are calculated without spin–orbit coupling, which would split At 6p and Se 4p.", "The remaining notes are on the crystal's structure and ground state.", "Nearly all the compounds of At from which the hull is built are copies of like elements' compounds, so a missing competing phase is likelier than usual.", "Spin–orbit coupling, left out unless a result names it, is strong in At. In our r²SCAN tests it raised four astatides' formation energies by 0.2 eV per At atom, lowered KAtF₄'s by as much, and narrowed the astatides' gaps by up to 0.9 eV.", "The gap in r²SCAN+rVV10 is typically 20 to 30% too narrow, by our tests.", "With spin–orbit coupling a gap in r²SCAN+rVV10 is usually too narrow, so it needn't be nearer the real one than the gap without."], "values": {"filled_shells": {"Se 4p": {"electrons_per_atom": 5.5, "centre_eV": -1.42, "lower_mark_eV": -2.3, "upper_mark_eV": -0.7}, "At 6p": {"electrons_per_atom": 5.7, "centre_eV": -1.08, "lower_mark_eV": -2.0, "upper_mark_eV": -0.4}}, "shares_within_0.3_eV_of_the_valence_band_top_percent": {"At 6p": 78, "Se 4p": 16, "Sr 4d": 5, "the rest": 1}, "shares_within_0.3_eV_of_the_conduction_band_bottom_percent": {"Sr 4d": 89, "At 6p": 5, "Se 4p": 1, "the rest": 5}, "shares_of_the_highest_filled_state_percent": {"At 6p": 82, "Se 4p": 16, "Sr 4d": 1, "the rest": 1}, "shares_of_the_lowest_empty_state_percent": {"Sr 4d": 92, "At 6p": 4, "the rest": 4}}, "structure": {"cell": {"a": 4.58, "c": 11.039}, "sites": [["Sr", "2d", "1/3", "2/3", 0.1585], ["Se", "1a", 0, 0, 0], ["At", "2d", "1/3", "2/3", 0.6571]], "relaxed_in": "r²SCAN+rVV10", "starting_structure": "a guess, made by putting other elements into another crystal's structure, with its cell estimated from like compounds, by learned potentials and a fit to DFT's volumes"}, "ground_state": {"method": "r²SCAN+rVV10", "program": "our DFT code", "energy_above_hull_meV_per_atom": 20, "magnetic_order": "none"}, "run_times": {"this_property": ["Our DFT code, r²SCAN+rVV10 single point with density of states, 2 runs (5 atoms, 147 k-points, 980-point k-mesh for the density of states): 11 to 48 s each on 16 vCPUs (Intel Xeon).", "Of these, the runs added for the analysis of the shells (methods run: r²SCAN+rVV10) used 2.9 vCPU-minutes.", "Of these, the runs added for the analysis of the band edges (methods run: r²SCAN+rVV10) used 13 vCPU-minutes.", "A calculation may also rest on runs that weren't added for it."]}}